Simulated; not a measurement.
{"subject": "Segregation of Ir to the Σ19 (116)[1-10] symmetric tilt boundary of Mo (bcc)", "series": ["Guests at the Σ19 (116)[1-10] symmetric tilt boundary of Mo (bcc), in which the guest changes", "Ir at the grain boundaries of Mo (bcc), in which the boundary changes", "Ir at the Σ19 (116)[1-10] symmetric tilt boundary of bcc metals, in which the host changes"], "method": "Plane-wave PAW r²SCAN, at a cutoff of 570 eV, with no spin–orbit coupling, zero-point energy or entropy. The periodic cell has 108 sites and one guest for every 0.61 nm² of the boundary, 8.2 Å from its images. Its size is fixed, and its second boundary, whose atoms are held, is 14.1 Å away. The learned potential PET-MAD proposed forms at the boundary from 30 starts. r²SCAN relaxed 7 of those forms, mostly the likeliest to be lowest. The perfect crystal, in a cell of 128 sites, was searched likewise. The starts had the guest both on sites and in holes, and an atom that it replaces goes to the perfect crystal. A guest beside a vacancy wasn't tried, and a large one may lie lower there. Relaxations ran to 0.015 eV/Å, looser than the program's default, on 6 k-points with a Gaussian smearing of 0.25 eV. Each energy is a single point on 32 k-points, at a smearing of 0.15 eV, with a search for lower electronic states, extrapolated to no smearing. In those the program solves a few k-points and interpolates to the rest, which isn't its default, and the search's trials take a coarser mesh. The other cells' meshes are about as dense. The other methods are such single points on r²SCAN's lowest structures, scaled to their own volume of Mo: PBEsol (330 eV, lengths × 0.9932) and RPBE (330 eV, lengths × 1.008). Neighbours are an element's atoms up to 1.25 times as far as its nearest. A segregation energy is a form's energy less that of the guest's lowest form in the perfect crystal, so a negative one means that the boundary binds it. Whether the guest would dissolve or precipitate isn't tested.", "known_errors": "In our tests on 14 cases in metals, twice the area moved the lowest segregation energy by 0.04 eV on average (6% of the mean size, and at most 0.20 eV), and the change in the work of separation by 0.05 eV on average (5% of the mean size, and at most 0.39 eV). Harder searches on other potentials found a form over 0.05 eV lower, in the bulk or at the boundary, in none of 40 random cases, and on the faces in 1 of 40.", "lab_check": "This sort missed its lab check, of segregation energies in metals. Differences between guests' enthalpies in one metal were off by 0.43 eV, or 139% of their measured size. The median of three of our higher-energy boundaries stood for a polycrystal. Ours is the lowest site's energy at 0 K, while a measurement is made hot, and averages over many sites.", "clean_boundary": {"method": "r²SCAN", "crystal": "bcc", "sigma": 19, "disorientation_deg": 26.53, "energy_J_m2": 2.155, "excess_volume_A": 0.3, "work_of_separation_J_m2": 4.65, "roomiest_hole_radius_A": 2.23, "roomiest_hole_radius_in_the_bulk_A": 1.76, "repeat_in_coincidence_cells": 1, "found_by": "A search of 2,052 trials on interatomic potentials, ranked by the learned PET-MAD, varied the grains' slide, the boundary's number of atoms and its repeat, at the crystal's composition. r²SCAN relaxed the lowest candidates, and this is the lowest of those that ended soundly, or the simplest that ties with it. Another form lies within 3% of its energy."}, "in_the_perfect_crystal": [{"form": "in place of Mo", "r²SCAN": {"site_without_the_guest": {"neighbours": "14 Mo at a mean 2.91 Å", "Voronoi_volume_A3": 15.6}, "guest_to_neighbours_A": {"Mo": [2.76, 2.76, 2.76, 2.76, 2.76, 2.76, 2.76, 2.76, 3.11, 3.11, 3.11, 3.11, 3.11, 3.11]}, "guest_Voronoi_volume_A3": 15.9, "largest_move_of_the_host_A": 0.04, "guest_Bader_charge_e": -1.39}}], "at_the_boundary": [{"form": "interstitial, 0.5 Å from the plane", "such_places_per_nm2": 6.54, "r²SCAN": {"nearest_site_of_the_clean_cell_A": 1.39, "guest_to_neighbours_A": {"Mo": [2.44, 2.54, 2.55, 2.6, 2.7, 2.72, 2.72]}, "guest_Voronoi_volume_A3": 16.0, "largest_move_of_the_host_A": 1.27, "guest_Bader_charge_e": -1.27, "segregation_energy_eV": -1.58}}, {"form": "in place of Mo, 0.5 Å from the plane (the tightest site)", "such_places_per_nm2": 3.27, "r²SCAN": {"site_without_the_guest": {"neighbours": "11 Mo at a mean 2.75 Å", "Voronoi_volume_A3": 14.7}, "guest_to_neighbours_A": {"Mo": [2.55, 2.62, 2.63, 2.65, 2.65, 2.65, 2.65, 2.8, 2.82, 3.06, 3.06]}, "guest_Voronoi_volume_A3": 14.6, "largest_move_of_the_host_A": 0.14, "guest_Bader_charge_e": -1.51, "segregation_energy_eV": -1.42}}, {"form": "in place of Mo, 0.9 Å from the plane", "such_places_per_nm2": 3.27, "r²SCAN": {"site_without_the_guest": {"neighbours": "11 Mo at a mean 2.79 Å", "Voronoi_volume_A3": 15.7}, "guest_to_neighbours_A": {"Mo": [2.53, 2.63, 2.64, 2.65, 2.65, 2.65, 2.73, 2.8, 2.82, 3.1, 3.1]}, "guest_Voronoi_volume_A3": 15.0, "largest_move_of_the_host_A": 0.18, "guest_Bader_charge_e": -1.48, "segregation_energy_eV": -1.3}}, {"form": "in place of Mo, 1.6 Å from the plane", "such_places_per_nm2": 3.27, "r²SCAN": {"site_without_the_guest": {"neighbours": "11 Mo at a mean 2.92 Å", "Voronoi_volume_A3": 18.3}, "guest_to_neighbours_A": {"Mo": [2.6, 2.71, 2.74, 2.74, 2.82, 2.87, 2.98, 2.98, 3.18, 3.19, 3.19]}, "guest_Voronoi_volume_A3": 18.1, "largest_move_of_the_host_A": 0.09, "guest_Bader_charge_e": -1.28, "segregation_energy_eV": -0.78}}, {"form": "in place of Mo, 1.0 Å from the plane (the roomiest site)", "such_places_per_nm2": 3.27, "r²SCAN": {"site_without_the_guest": {"neighbours": "11 Mo at a mean 2.99 Å", "Voronoi_volume_A3": 19.6}, "guest_to_neighbours_A": {"Mo": [2.6, 2.68, 2.74, 2.74, 2.9, 2.92, 3.01, 3.01, 3.17, 3.23, 3.23]}, "guest_Voronoi_volume_A3": 18.5, "largest_move_of_the_host_A": 0.27, "guest_Bader_charge_e": -1.24, "segregation_energy_eV": -0.59}}, {"form": "interstitial, 0.4 Å from the plane", "such_places_per_nm2": 3.27, "r²SCAN": {"nearest_site_of_the_clean_cell_A": 2.07, "guest_to_neighbours_A": {"Mo": [2.41, 2.53, 2.55, 2.57, 2.59, 2.62, 2.63]}, "guest_Voronoi_volume_A3": 15.0, "largest_move_of_the_host_A": 0.36, "guest_Bader_charge_e": -1.37, "segregation_energy_eV": -0.45}}], "lowest_form": {"segregation_energy_eV": {"r²SCAN": -1.58, "PBEsol": -1.54, "RPBE": -1.52}, "agreement": "The methods agree on the sign. In r²SCAN, PBEsol and RPBE the boundary binds the guest. They span 0.06 eV, or 4% of the largest."}, "cohesion": {"method": "The cell is parted at the weakest cut that was found for the clean boundary (others may be as weak) by 13 Å of vacuum, with a dipole correction, and relaxed. The change in the work of separation is the guest's energy on the faces less that in its lowest form at the boundary (Rice and Wang's measure), so a positive one strengthens it and a negative one embrittles it. This is ideal brittle parting, with no plasticity, and it matters only as far as the guest gathers there. r²SCAN relaxed 3 of the potential's forms on the faces.", "lab_check": "This sort passed its lab check, of the sign of a guest's effect on cohesion in metals. Most of those measurements are loose, and the size of the change is unchecked.", "with_the_guest_in_its_lowest_form_on_or_just_under_either_face": {"form": "in place of Mo, 0.2 Å beneath the outermost plane of a face", "r²SCAN": {"site_without_the_guest": {"neighbours": "5 Mo at a mean 2.65 Å"}, "guest_to_neighbours_A": {"Mo": [2.56, 2.56, 2.57, 2.59, 2.77, 3.09, 3.09]}, "largest_move_of_the_host_A": 0.14, "guest_Bader_charge_e": -1.18, "change_in_work_function_eV": 0.29, "segregation_energy_eV": -1.3}, "change_in_work_of_separation_eV_per_guest": {"r²SCAN": 0.27, "PBEsol": 0.35, "RPBE": 0.26}, "at_this_coverage": {"r²SCAN": {"J_m2": 0.07, "percent_of_the_clean_work": 1.5}}, "agreement": "The methods agree on the sign. In r²SCAN, PBEsol and RPBE it raises the work of separation of the boundary. They span 0.09 eV, or 26% of the largest."}, "with_the_guest_left_where_that_cut_finds_it": {"form": "added, 0.3 Å beyond the outermost plane of a face", "r²SCAN": {"guest_to_neighbours_A": {"Mo": [2.56, 2.57, 2.57, 2.6, 2.74, 3.07, 3.07]}, "largest_move_of_the_host_A": 0.11, "guest_Bader_charge_e": -1.18, "change_in_work_function_eV": 0.43, "segregation_energy_eV": -1.23}, "change_in_work_of_separation_eV_per_guest": {"r²SCAN": 0.34, "PBEsol": 0.39, "RPBE": 0.31}, "at_this_coverage": {"r²SCAN": {"J_m2": 0.09, "percent_of_the_clean_work": 1.9}}, "agreement": "The methods agree on the sign. In r²SCAN, PBEsol and RPBE it raises the work of this parting, which isn't the easiest. They span 0.08 eV, or 21% of the largest."}}, "structure": {"about": "The lowest form at the boundary, relaxed in r²SCAN, in Å, from the guest outwards. The boundary is normal to z.", "cell": [[4.456, 6.867, 0.0], [-4.456, 6.867, 0.0], [0.0, 0.0, 28.196]], "atoms": "Ir 0.00 0.00 0.00; Mo -2.44 0.08 -0.01; Mo 1.02 0.44 -2.28; Mo 1.03 0.48 2.28; Mo 1.01 2.39 0.00; Mo 1.00 -2.07 1.41; Mo -1.28 -2.40 -0.01; Mo 0.98 -2.10 -1.42; Mo -1.29 2.41 -1.65; Mo -1.28 2.45 1.67; Mo 3.26 0.13 0.48; Mo -1.28 -1.66 2.80; Mo -1.30 -1.72 -2.80; Mo -1.29 0.75 -3.75; Mo -1.28 0.81 3.77; Mo -3.60 0.46 2.27; Mo -3.63 0.43 -2.26; Mo 0.94 2.90 -3.25; Mo 0.95 2.95 3.27; Mo 0.90 -4.50 -0.01; Mo -1.28 4.40 -0.02; Mo 3.16 -1.75 -2.83; Mo 3.18 -1.72 2.84; Mo 0.95 -1.35 4.33; Mo 0.94 -1.40 -4.32; Mo -1.28 -4.29 1.71; Mo -1.30 -4.35 -1.65; Mo 3.16 0.77 -3.78; Mo 3.18 0.82 3.78; Mo 0.90 4.74 -1.42; Mo 0.91 4.76 1.42; Mo 0.96 -3.90 3.26; Mo 0.94 -3.96 -3.25; Mo 0.94 1.12 -5.31; Mo 0.95 1.18 5.31; Mo -3.51 -1.36 4.34; Mo -3.52 -1.41 -4.33; Mo -1.29 3.27 -4.78; Mo -1.28 3.33 4.79; Mo -1.28 -0.98 5.82; Mo -1.29 -1.05 -5.82; Mo -1.27 -3.51 4.79; Mo -1.29 -3.58 -4.77; Mo -3.52 1.11 -5.30; Mo -3.51 1.18 5.31; Mo 3.18 -0.99 5.83; Mo 3.17 -1.06 -5.83; Mo -1.29 1.46 -6.81; Mo -1.28 1.54 6.82; Mo 0.95 -3.15 6.33; Mo 0.94 -3.23 -6.31; Mo 0.94 3.64 -6.31; Mo 0.95 3.72 6.33; Mo 0.94 -0.69 -7.34; Mo 0.95 -0.61 7.37; Mo 3.17 1.47 -6.82; Mo 3.18 1.54 6.82; Mo -3.52 -0.69 -7.35; Mo -3.50 -0.61 7.37; Mo -1.28 -2.78 7.85; Mo -1.29 -2.86 -7.84; Mo 0.94 1.83 -8.34; Mo 0.95 1.91 8.35; Mo -1.29 4.00 -7.84; Mo -1.28 4.08 7.85; Mo -1.28 -0.25 8.88; Mo -1.29 -0.33 -8.89; Mo 3.18 -0.25 8.88; Mo 3.17 -0.33 -8.89; Mo 0.94 -2.50 -9.37; Mo 0.95 -2.41 9.40; Mo 0.95 -4.95 8.35; Mo 0.94 -5.04 -8.34; Mo -1.28 2.18 -9.84; Mo -1.28 2.26 9.82; Mo 0.94 4.37 -9.37; Mo 0.95 4.46 9.40; Mo 0.94 0.02 -10.42; Mo 0.95 0.12 10.44; Mo -1.28 -4.61 9.82; Mo -1.28 -4.69 -9.84; Mo -3.51 0.02 -10.42; Mo -3.51 0.12 10.44; Mo -1.28 -2.01 10.91; Mo -1.28 -2.13 -10.90; Mo 0.95 2.52 -11.32; Mo 0.95 2.61 11.32; Mo -1.28 4.74 -10.90; Mo -1.28 4.85 10.91; Mo -1.28 0.46 11.97; Mo -1.28 0.38 -12.00; Mo 0.95 -4.25 11.32; Mo 0.95 -4.35 -11.32; Mo 3.18 0.46 11.97; Mo 3.17 0.38 -12.00; Mo 0.95 -1.73 -12.43; Mo 0.95 -1.59 12.51; Mo -1.28 2.98 12.69; Mo -1.28 2.88 -12.75; Mo -1.28 -3.89 12.69; Mo -1.28 -3.98 -12.75; Mo 0.95 5.14 -12.43; Mo 0.95 5.28 12.51; Mo 0.95 0.68 -13.59; Mo -3.51 0.68 -13.59; Mo -1.28 -1.45 14.08; Mo 0.95 3.24 14.07; Mo 3.18 -1.45 14.08; Mo 0.95 -3.62 14.07"}, "run_times": ["relaxations with the learned potential PET-MAD, which propose the guest's sites, 3 runs (108 to 128 atoms): 60 to 89 s each on 16 vCPUs (AMD EPYC, Intel Xeon).", "r²SCAN relaxation, 14 runs (108 to 129 atoms): 215 to 1,077 s each on 8 vCPUs (AMD EPYC, AMD EPYC 9755, Intel Xeon).", "r²SCAN single point, with a search for lower electronic states, in the DFT code, 8 runs (108 to 128 atoms): 343 to 2,481 s each on 16 vCPUs (AMD EPYC, Intel Xeon, Intel Xeon 6975P-C).", "PBEsol stresses of the perfect crystal, for its lattice, in the DFT code (1 atoms): 5 s on 16 vCPUs (AMD EPYC).", "PBEsol single point, with a search for lower electronic states, in the DFT code (128 atoms): 254 s on 16 vCPUs (Intel Xeon).", "PBEsol single point, with a search for lower electronic states, in the DFT code, 4 runs (108 to 128 atoms): 23 to 34 s each on one H100.", "RPBE stresses of the perfect crystal, for its lattice, in the DFT code (1 atoms): 4 s on 16 vCPUs (AMD EPYC).", "RPBE single point, with a search for lower electronic states, in the DFT code (128 atoms): 354 s on 16 vCPUs (Intel Xeon).", "RPBE single point, with a search for lower electronic states, in the DFT code, 4 runs (108 to 128 atoms): 15 to 30 s each on one H100.", "r²SCAN single point, with a search for lower electronic states, in the DFT code, 2 runs (108 atoms): 48 to 69 s each on one H200.", "PBEsol single point, with a search for lower electronic states, in the DFT code, 2 runs (108 to 109 atoms): 772 to 790 s each on 8 vCPUs (Intel Xeon, Intel Xeon Platinum 8488C).", "RPBE single point, with a search for lower electronic states, in the DFT code, 2 runs (108 to 109 atoms): 605 to 708 s each on 8 vCPUs (AMD EPYC, AMD EPYC 9755).", "r²SCAN relaxation (108 atoms): 16 s on one H200.", "r²SCAN relaxation, 3 runs (108 to 109 atoms): 369 to 507 s each on 16 vCPUs (AMD EPYC 9755, Intel Xeon 6975P-C).", "r²SCAN relaxation, 3 runs (107 to 108 atoms): 15 to 22 s each on one H100.", "r²SCAN single point, with a search for lower electronic states, in the DFT code, 2 runs (108 to 109 atoms): 76 to 86 s each on one H100."]}